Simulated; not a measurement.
{"material": "P2₁/c MoO₂(10-1) on Fm-3m PbSe(110)", "family": "metals on semiconductors and insulators", "design": {"substrate": "PbSe", "film": "MoO2", "fit": 1}, "method": "One abrupt interface between two stoichiometric slabs in vacuum, at 0 K, with the film strained to the substrate. Indices are on the axes of each space group's standard setting. Each crystal was relaxed beforehand in r²SCAN+rVV10 in VASP. The learned potential PET-MAD ranked its faces and endings, and with D3 chose the arrangement, and but for magnetic metals and some other magnets set the film's thinning and inner displacements and each slab's far face, which DFT holds as they are. r²SCAN+rVV10 in our DFT code (PAW, 480 eV, dipole correction) relaxed up to 6 Å on each side of the interface, and the same atoms of each slab alone, for up to three pairs of endings. The values are those of the pair with the highest work of separation less the cost of its two cuts, which is the potential's less what the bare slabs gain in DFT. Band edges are those of the unstrained bulk crystals in HSE06, plus any spin–orbit shift, lined up by the atoms' potentials in each slab's middle, and followed to the interface along any field there. The spin–orbit shifts of PbSe are HSE06's own, on that build. They're how far the whole zone's edges move, against the mean potential, when the coupling is turned on.", "check_against_measurements": {"summary": "The barriers were compared with published measurements on 249 pairs, whatever face was measured and with a pair's two barriers related by its measured gap, and were 0.45 eV off for electrons and 0.53 for holes (root mean square), with the largest misses on wide gaps. Their differences between two substrates under one metal beat predicting none, though for electrons only narrowly without the gaps of over 5 eV, but those between two metals on one substrate didn't: they were 0.44 eV off against 0.38, though 70% of those measured at 0.2 eV or more had the right sign. The works were compared with those of 62 pairs, mostly from liquid drops on ceramics or glass and then raised by 28% (the median by which the solid metals' calculated surface energies exceed their liquids' measured surface tensions), and were 0.76 J/m² too high on average, most of all on nitrides, SiC and diamond, and their differences were worse than predicting none (1.04 against 0.54 J/m²). The dipole is unchecked. Where two metals' barriers were calculated to differ by 0.65 eV or more, the measured difference was typically a third of that, so a ranking of metals is the calculation's, and may not hold in real contacts. The 25 electron barriers that were calculated at 0.6 eV or less, with 1.5 eV or more for holes, were 0.5 eV too low on average. About a fifth of the library was added after this comparison: most of its magnets, ordered alloys and semimetals, every crystal of over 24 atoms, and those with Pr, Nd or a noble gas. Eleven electron barriers with those metals, seven of them Cr's, were then 0.77 eV off, or 0.43 without Cr on BN, which was 2.2 eV too low. Three more were stopped unfinished.", "properties": {"electron barrier": {"bar": "missed, with an error in a change of substrate of 0.63 eV, against a bar of 0.40 and 1.31 for predicting no change", "least_change_taken_as_resolved": "0.65 eV"}, "hole barrier": {"bar": "missed, with an error in a change of substrate of 0.80 eV, against a bar of 0.40 and 1.71 for predicting no change", "least_change_taken_as_resolved": "0.8 eV"}}, "failed": {"a barrier's change between two metals on one substrate": "an error of 0.44 eV, against a bar of 0.40 and 0.38 for predicting no change", "work of separation": "an error in a change of 1.04 J/m², against a bar of 0.45 and 0.54 for predicting no change"}}, "known_limit": "Against measurements of liquid metals on crystals with a gap, this method's works of separation did worse than predicting no change. They are those of ideal, clean faces, and can be many times the measured ones, above all on diamond, SiC and nitrides. Our DFT code often warns that a k-mesh, which is shifted off Γ, lacks the crystal's symmetry. For 107 bulk crystals with that warning, the HSE06 gaps were within 0.1 eV of VASP's. Its effect on the slabs is untested.", "warnings": ["MoO₂ is taken to have no magnetic order, and so has no spin here, whether or not r²SCAN would give it a moment.", "Nothing tests how far the two crystals would react in time, or whether this interface could be grown. Other faces, endings or oxygen contents can give very different values."], "caution": "Some of these results are doubtful; see the notes after them.", "substrate": {"formula": "PbSe", "space_group": "Fm-3m", "lattice_lengths_A": [6.145, 6.145, 6.145], "face": "(110)", "cells_in_the_ending": 1, "outer_planes_before_relaxing": "PbSe, PbSe at 2.2 Å", "on_the_relaxed_bare_face": "each element's outermost atom lies at a depth of 0.0 Å for Se and 0.0 Å for Pb", "hse06_gap_eV": 0.15, "r2scan_rvv10_gap_without_spin_orbit_coupling_eV": 0.57, "spin_orbit_coupling_included": true, "bare_ionisation_energy_eV": 4.63, "bare_electron_affinity_eV": 4.48}, "film": {"formula": "MoO2", "space_group": "P2_1/c", "lattice_lengths_A": [5.534, 4.865, 5.636], "face": "(10-1)", "cells_in_the_ending": 1, "outer_planes_before_relaxing": "O₂, Mo₂ at 1.1 Å, O₂ at 2.2 Å, O₂ at 2.5 Å (the cut goes through a plane of O₃, and leaves it partly filled, with O₂)", "on_the_relaxed_bare_face": "each element's outermost atom lies at a depth of 0.0 Å for O and 1.2 Å for Mo", "note": "The lattice lengths are the unstrained crystal's, and the bare levels the strained film's.", "bare_work_function_eV": 4.79}, "fit": "4 cells of MoO₂(10-1) on 4 of PbSe(110), with [111] along [1-1-2], in 106.8 Å² and 208 atoms; the film is strained by +2.3% and −3.7% in the plane and +1.2% along its normal", "values": {"electron_barrier_eV": null, "hole_barrier_eV": null, "work_of_separation_J_per_m2": 0.6, "shortest_distance_across_A": 2.29, "interface_dipole_eV": null}, "standard_errors": {"electron_barrier_eV": null, "hole_barrier_eV": null, "interface_dipole_eV": null}, "definitions": {"electron_barrier_eV": "The substrate's conduction edge less the Fermi level.", "hole_barrier_eV": "The Fermi level less the substrate's valence edge.", "work_of_separation_J_per_m2": "The energy to part the interface into two relaxed slabs, with the film still strained.", "shortest_distance_across_A": "The shortest distance between an atom of the substrate and one of the film.", "interface_dipole_eV": "How far joining raises the film's levels against the substrate's, from where a common vacuum level puts them.", "standard_errors": "Rough allowances for tied endings, a field in a slab, charge in r²SCAN's bands or a semimetal's gap on the k-mesh. They aren't statistical, and leave out the method's own error."}, "search": ["the learned potential PET-MAD, with D3's dispersion, relaxed 32 placings, and has a work of separation of 0.42 J/m² for this one", "PbSe ends, before relaxing and in one cell of its face, in PbSe, PbSe at 2.2 Å", "MoO₂ ends, before relaxing and in one cell of its face, in O₂, Mo₂ at 1.1 Å, O₂ at 2.2 Å, O₂ at 2.5 Å (the cut goes through a plane of O₃, and leaves it partly filled, with O₂)"], "other_endings": [], "bonding": "shortest distance across 2.29 Å (O–Pb, the film's atom first); contacts within 1.17 times their covalent radii and 0.7 Å of both atoms' shortest: O–Pb 2.8 per nm² at 2.29–2.39 Å, Mo–Se 2.8 per nm² at 2.53–3.02 Å", "structure": {"cell_A": [[4.345, 6.145, 0.0], [-13.036, 6.145, 0.0], [0.0, 0.0, 50.4]], "symbols": "Pb Se Pb Se Pb Se Pb Se Pb Se Pb Se Pb Se Pb Se Pb Se Pb Se Pb Se Pb Se Pb Se Pb Se Pb Se Pb Se Pb Se Pb Se Pb Se Pb Se Pb Se Pb Se Pb Se Pb Se Pb Se Pb Se Pb Se Pb Se Pb Se Pb Se Pb Se Pb Se Pb Se Pb Se Pb Se Pb Se Pb Se Pb Se Pb Se Pb Se Pb Se Pb Se Pb Se Pb Se O O Mo Mo O O O O Mo Mo O O O O Mo Mo O O O O Mo Mo O O O O Mo Mo O O O O Mo Mo O O O O Mo Mo O O O O Mo Mo O O O O Mo Mo O O O O Mo Mo O O O O Mo Mo O O O O Mo Mo O O O O Mo Mo O O O O Mo Mo O O O O Mo Mo O O O O Mo Mo O O O O Mo Mo O O O O Mo Mo O O O O Mo Mo O O O O Mo Mo O O", "substrate_atoms": 88, "positions_from_the_learned_potential_A": [[-8.69, 6.34, 7.15], [-8.69, 9.13, 7.12], [-6.52, 9.23, 9.06], [-6.52, 6.14, 9.08], [-8.69, 6.17, 11.47], [-8.69, 9.18, 11.47], [-6.52, 9.22, 13.55], [-6.52, 6.14, 13.55], [-8.69, 6.14, 15.72], [-8.69, 9.22, 15.72], [-6.52, 9.22, 17.89], [-6.52, 6.14, 17.89], [-8.69, 6.14, 20.07], [-8.69, 9.22, 20.07], [-6.52, 9.22, 22.24], [-6.52, 6.14, 22.24], [-8.63, 6.09, 24.45], [-8.87, 9.19, 24.4], [-6.52, 9.09, 26.64], [-6.52, 6.07, 26.58], [-8.67, 5.84, 28.66], [-8.63, 9.14, 28.55], [-4.34, 6.34, 7.15], [-4.35, 9.13, 7.12], [-6.52, 3.08, 9.06], [-2.17, 6.14, 9.08], [-4.34, 6.17, 11.47], [-4.34, 9.18, 11.47], [-6.52, 3.07, 13.55], [-2.17, 6.14, 13.55], [-4.35, 6.14, 15.72], [-4.35, 9.22, 15.72], [-6.52, 3.07, 17.89], [-2.17, 6.14, 17.89], [-4.35, 6.14, 20.07], [-4.35, 9.22, 20.07], [-2.17, 9.22, 22.24], [-2.17, 6.14, 22.24], [-4.3, 6.14, 24.49], [-4.2, 9.22, 24.39], [-2.33, 9.24, 26.75], [-2.12, 6.18, 26.52], [-3.91, 5.98, 29.11], [-4.48, 9.14, 28.58], [0.0, 0.2, 7.15], [-0.0, 2.99, 7.12], [2.17, 3.08, 9.06], [-10.86, 6.14, 9.08], [0.0, 0.03, 11.47], [0.0, 3.04, 11.47], [2.17, 3.07, 13.55], [-10.86, 6.14, 13.55], [0.0, 0.0, 15.72], [-0.0, 3.07, 15.72], [2.17, 3.07, 17.89], [-10.86, 6.14, 17.89], [-0.0, 0.0, 20.07], [-0.0, 3.07, 20.07], [2.17, 3.07, 22.24], [-10.86, 6.14, 22.24], [4.29, 6.13, 24.46], [-0.11, 3.08, 24.44], [-10.73, 9.18, 26.64], [-10.92, 6.09, 26.68], [-8.75, 11.91, 28.64], [-1.33, 4.65, 29.63], [0.0, 6.34, 7.15], [-4.35, 2.99, 7.12], [-2.18, 3.08, 9.06], [2.17, 6.14, 9.08], [0.0, 6.17, 11.47], [-4.34, 3.04, 11.47], [-2.17, 3.07, 13.55], [2.17, 6.14, 13.55], [0.0, 6.14, 15.72], [-4.35, 3.07, 15.72], [-2.17, 3.07, 17.89], [2.17, 6.14, 17.89], [-0.0, 6.14, 20.07], [-4.35, 3.07, 20.07], [-2.17, 3.07, 22.24], [2.17, 6.14, 22.24], [0.02, 6.18, 24.47], [-4.21, 3.09, 24.48], [-2.08, 3.22, 26.52], [2.21, 6.09, 26.58], [0.09, 7.02, 29.16], [-5.42, 3.52, 30.05], [-1.05, 8.57, 43.28], [-3.82, 8.4, 42.9], [-4.05, 2.73, 41.99], [-2.23, 8.24, 41.82], [-3.38, 6.7, 41.12], [-0.63, 7.46, 40.92], [-4.23, 4.0, 40.61], [-6.86, 3.37, 40.48], [-3.25, 5.42, 39.55], [-5.64, 4.7, 39.41], [-2.01, 6.75, 38.57], [0.78, 7.67, 38.4], [-3.89, 8.77, 38.18], [-5.44, 3.33, 38.01], [-2.37, 8.06, 37.13], [-4.79, 7.48, 36.96], [-0.65, 7.56, 36.12], [-3.29, 6.72, 35.93], [-6.86, 3.24, 35.68], [-4.07, 4.14, 35.5], [-0.45, 6.21, 34.67], [-8.27, 3.95, 34.52], [0.78, 7.63, 33.74], [-1.89, 6.94, 33.52], [-5.45, 3.41, 33.21], [-3.78, 8.79, 32.96], [-3.87, 2.6, 32.22], [-1.93, 8.18, 32.06], [-3.39, 7.07, 31.12], [-0.32, 7.15, 31.38], [-7.57, 11.64, 43.28], [2.69, 5.33, 42.9], [-10.56, 5.8, 41.99], [-8.75, 11.31, 41.82], [-9.9, 9.78, 41.12], [-7.15, 10.53, 40.92], [-10.75, 7.07, 40.61], [-0.34, 0.3, 40.48], [-9.76, 8.49, 39.55], [0.88, 1.63, 39.41], [-8.53, 9.83, 38.57], [-5.74, 10.74, 38.4], [2.63, 5.7, 38.18], [-11.96, 6.4, 38.01], [-8.89, 11.13, 37.13], [1.72, 4.41, 36.96], [-7.16, 10.68, 36.1], [-9.78, 9.83, 35.95], [-0.32, 0.21, 35.69], [-10.59, 7.26, 35.52], [-6.96, 9.31, 34.69], [-1.74, 0.93, 34.54], [-5.74, 10.65, 33.6], [-8.38, 9.99, 33.44], [-11.98, 6.6, 33.17], [2.78, 5.79, 33.08], [-10.39, 5.8, 32.29], [-8.58, 11.33, 32.17], [3.02, 4.45, 31.02], [-7.19, 11.56, 30.78], [-6.48, 7.03, 43.28], [-9.25, 6.87, 42.9], [-5.13, 7.34, 41.99], [-7.66, 6.7, 41.82], [-8.81, 5.17, 41.12], [-6.06, 5.92, 40.92], [-5.32, 8.61, 40.61], [-7.95, 7.98, 40.48], [-4.33, 10.03, 39.55], [-6.73, 9.31, 39.41], [-7.44, 5.22, 38.57], [-4.65, 6.13, 38.4], [-9.32, 7.24, 38.18], [-6.53, 7.94, 38.01], [-7.81, 6.52, 37.13], [-10.23, 5.94, 36.96], [-6.07, 6.04, 36.09], [-8.71, 5.21, 35.92], [-7.92, 7.87, 35.69], [-5.16, 8.78, 35.52], [-5.87, 4.65, 34.67], [-9.35, 8.59, 34.56], [-4.67, 6.01, 33.6], [-7.28, 5.37, 33.45], [-6.54, 8.1, 33.19], [-9.21, 7.29, 33.02], [-4.95, 7.29, 32.29], [-7.44, 6.69, 32.16], [-8.82, 5.7, 31.1], [-6.11, 6.88, 30.78], [0.03, 3.96, 43.28], [-2.74, 3.79, 42.9], [1.39, 4.27, 41.99], [-1.15, 3.63, 41.82], [-2.29, 2.1, 41.12], [0.46, 2.85, 40.92], [1.2, 5.54, 40.61], [-1.43, 4.91, 40.48], [2.19, 6.95, 39.55], [-0.21, 6.24, 39.41], [-0.93, 2.14, 38.57], [1.86, 3.06, 38.4], [-2.8, 4.16, 38.18], [-0.01, 4.86, 38.01], [-1.29, 3.45, 37.13], [-3.71, 2.87, 36.96], [0.45, 2.98, 36.13], [-2.18, 2.12, 35.98], [-1.42, 4.76, 35.65], [1.35, 5.69, 35.51], [0.62, 1.67, 34.7], [-2.82, 5.45, 34.48], [1.9, 3.02, 33.68], [-0.8, 2.39, 33.52], [-0.01, 5.01, 33.11], [-2.69, 4.2, 32.94], [1.55, 4.16, 32.26], [-0.88, 3.62, 31.95], [-2.29, 2.31, 31.22], [0.73, 2.84, 31.16]], "relaxed_positions_A": [[-8.69, 6.34, 7.15], [-8.69, 9.13, 7.12], [-6.52, 9.23, 9.06], [-6.52, 6.14, 9.08], [-8.69, 6.17, 11.47], [-8.69, 9.18, 11.47], [-6.52, 9.22, 13.55], [-6.52, 6.14, 13.55], [-8.69, 6.14, 15.72], [-8.69, 9.22, 15.72], [-6.52, 9.22, 17.89], [-6.52, 6.14, 17.89], [-8.69, 6.14, 20.07], [-8.69, 9.22, 20.07], [-6.52, 9.22, 22.24], [-6.52, 6.14, 22.24], [-8.63, 6.1, 24.37], [-8.85, 9.21, 24.42], [-6.53, 9.05, 26.64], [-6.42, 6.07, 26.52], [-8.65, 5.87, 28.46], [-8.63, 9.11, 28.61], [-4.34, 6.34, 7.15], [-4.35, 9.13, 7.12], [-6.52, 3.08, 9.06], [-2.17, 6.14, 9.08], [-4.34, 6.17, 11.47], [-4.34, 9.18, 11.47], [-6.52, 3.07, 13.55], [-2.17, 6.14, 13.55], [-4.35, 6.14, 15.72], [-4.35, 9.22, 15.72], [-6.52, 3.07, 17.89], [-2.17, 6.14, 17.89], [-4.35, 6.14, 20.07], [-4.35, 9.22, 20.07], [-2.17, 9.22, 22.24], [-2.17, 6.14, 22.24], [-4.28, 6.15, 24.43], [-4.25, 9.23, 24.38], [-2.36, 9.21, 26.74], [-2.13, 6.21, 26.52], [-4.02, 6.06, 29.01], [-4.52, 9.11, 28.64], [0.0, 0.2, 7.15], [-0.0, 2.99, 7.12], [2.17, 3.08, 9.06], [-10.86, 6.14, 9.08], [0.0, 0.03, 11.47], [0.0, 3.04, 11.47], [2.17, 3.07, 13.55], [-10.86, 6.14, 13.55], [0.0, 0.0, 15.72], [0.0, 3.07, 15.72], [2.17, 3.07, 17.89], [-10.86, 6.14, 17.89], [0.0, 0.0, 20.07], [0.0, 3.07, 20.07], [2.17, 3.07, 22.24], [-10.86, 6.14, 22.24], [4.29, 6.13, 24.41], [-0.09, 3.08, 24.45], [-10.73, 9.2, 26.63], [-10.93, 6.1, 26.61], [-8.69, 11.91, 28.6], [-1.31, 4.69, 29.57], [0.0, 6.34, 7.15], [-4.35, 2.99, 7.12], [-2.18, 3.08, 9.06], [2.17, 6.14, 9.08], [0.0, 6.17, 11.47], [-4.34, 3.04, 11.47], [-2.17, 3.07, 13.55], [2.17, 6.14, 13.55], [0.0, 6.14, 15.72], [-4.35, 3.07, 15.72], [-2.17, 3.07, 17.89], [2.17, 6.14, 17.89], [0.0, 6.14, 20.07], [-4.35, 3.07, 20.07], [-2.17, 3.07, 22.24], [2.17, 6.14, 22.24], [0.02, 6.18, 24.44], [-4.24, 3.09, 24.49], [-2.1, 3.19, 26.47], [2.18, 6.13, 26.58], [0.07, 7.07, 29.01], [-5.58, 3.57, 29.9], [-1.07, 8.57, 43.2], [-3.84, 8.4, 42.82], [-4.06, 2.73, 41.91], [-2.25, 8.24, 41.74], [-3.4, 6.71, 41.04], [-0.65, 7.46, 40.84], [-4.25, 4.0, 40.53], [-6.88, 3.38, 40.4], [-3.26, 5.42, 39.47], [-5.66, 4.7, 39.33], [-2.03, 6.76, 38.49], [0.76, 7.67, 38.32], [-3.9, 8.78, 38.09], [-5.46, 3.33, 37.92], [-2.39, 8.06, 37.05], [-4.81, 7.48, 36.88], [-0.67, 7.57, 36.04], [-3.28, 6.72, 35.87], [-6.87, 3.24, 35.6], [-4.09, 4.15, 35.42], [-0.46, 6.21, 34.57], [-8.28, 3.95, 34.43], [0.8, 7.64, 33.69], [-1.91, 6.96, 33.44], [-5.43, 3.44, 33.12], [-3.76, 8.82, 32.83], [-3.86, 2.6, 32.18], [-1.9, 8.23, 31.93], [-3.39, 6.98, 31.12], [-0.31, 7.21, 31.27], [-7.59, 11.64, 43.2], [2.68, 5.33, 42.82], [-10.58, 5.8, 41.91], [-8.77, 11.31, 41.74], [-9.91, 9.78, 41.04], [-7.16, 10.53, 40.84], [-10.77, 7.07, 40.53], [-0.36, 0.3, 40.4], [-9.78, 8.49, 39.47], [0.86, 1.63, 39.33], [-8.55, 9.83, 38.49], [-5.76, 10.74, 38.32], [2.61, 5.7, 38.09], [-11.97, 6.4, 37.92], [-8.91, 11.13, 37.05], [1.71, 4.41, 36.88], [-7.19, 10.66, 35.98], [-9.79, 9.82, 35.89], [-0.32, 0.2, 35.6], [-10.6, 7.25, 35.42], [-6.98, 9.31, 34.56], [-1.74, 0.94, 34.47], [-5.71, 10.67, 33.47], [-8.43, 10.04, 33.37], [-11.99, 6.62, 33.0], [2.75, 5.82, 32.99], [-10.33, 5.89, 32.2], [-8.69, 11.33, 32.09], [2.89, 4.59, 30.88], [-7.3, 11.64, 30.79], [-6.5, 7.04, 43.2], [-9.27, 6.87, 42.82], [-5.15, 7.34, 41.91], [-7.68, 6.7, 41.74], [-8.83, 5.17, 41.04], [-6.08, 5.93, 40.84], [-5.33, 8.61, 40.53], [-7.96, 7.98, 40.4], [-4.35, 10.03, 39.47], [-6.74, 9.31, 39.33], [-7.46, 5.22, 38.49], [-4.67, 6.13, 38.32], [-9.34, 7.24, 38.09], [-6.54, 7.94, 37.92], [-7.82, 6.53, 37.05], [-10.24, 5.95, 36.88], [-6.11, 6.04, 36.01], [-8.72, 5.21, 35.85], [-7.92, 7.87, 35.59], [-5.19, 8.76, 35.4], [-5.9, 4.64, 34.58], [-9.35, 8.62, 34.49], [-4.67, 6.05, 33.56], [-7.33, 5.39, 33.38], [-6.58, 8.16, 32.94], [-9.26, 7.41, 32.89], [-4.91, 7.29, 32.21], [-7.6, 6.69, 32.08], [-8.95, 6.01, 30.81], [-6.08, 6.87, 30.79], [0.02, 3.96, 43.2], [-2.75, 3.8, 42.82], [1.37, 4.27, 41.91], [-1.16, 3.63, 41.74], [-2.31, 2.1, 41.04], [0.44, 2.85, 40.84], [1.18, 5.54, 40.53], [-1.45, 4.91, 40.4], [2.17, 6.96, 39.47], [-0.22, 6.24, 39.33], [-0.94, 2.15, 38.49], [1.85, 3.06, 38.32], [-2.82, 4.17, 38.09], [-0.02, 4.87, 37.92], [-1.3, 3.45, 37.05], [-3.72, 2.87, 36.88], [0.42, 2.97, 36.05], [-2.19, 2.13, 35.91], [-1.42, 4.77, 35.57], [1.35, 5.69, 35.42], [0.62, 1.67, 34.59], [-2.82, 5.48, 34.41], [1.87, 3.06, 33.65], [-0.81, 2.42, 33.47], [-0.0, 5.02, 33.04], [-2.66, 4.21, 32.87], [1.5, 4.13, 32.14], [-0.94, 3.65, 31.85], [-2.27, 2.3, 31.18], [0.7, 2.75, 31.15]], "largest_force_eV_per_A": 0.074}, "notes_on_the_results": {"warnings": ["Spin–orbit coupling may close or invert PbSe's gap, so its edges may be out by a few tenths of an eV.", "The joined cell has rearranged, moving an atom of Se in PbSe by 2.2 Å, and another search could end elsewhere.", "The comparison with measurements had no search of the whole zone, and took every spin–orbit shift from r²SCAN, so it doesn't test how the edges of PbSe are found here."], "why_null": "Values of electron_barrier_eV, hole_barrier_eV and interface_dipole_eV that aren't known to be sound are left out."}, "run_times": ["structure search with the learned potential PET-MAD and D3 (208 atoms): 444 s on 16 vCPUs (AMD EPYC).", "r²SCAN+rVV10 potentials and edges of a bulk crystal in our DFT code (2 atoms): 4 s on 16 vCPUs (AMD EPYC).", "HSE06 band edges of a bulk crystal in our DFT code (2 atoms): 6 s on 16 vCPUs (AMD EPYC).", "r²SCAN+rVV10 relaxation of a slab in our DFT code, 3 runs (88 to 208 atoms): 88 to 3,349 s each on 16 vCPUs (Intel Xeon).", "r²SCAN+rVV10 single point of a slab in our DFT code, 3 runs (88 to 208 atoms): 130 to 509 s each on 16 vCPUs (Intel Xeon).", "HSE06 band edges of PbSe, at listed points and over the zone, in our DFT code (2 atoms): 9 s on 16 vCPUs (Intel Xeon).", "HSE06 band edges of PbSe over the zone, without and with spin–orbit coupling, each started from r²SCAN, in our DFT code (2 atoms): 41 s on 16 vCPUs (Intel Xeon)."]}